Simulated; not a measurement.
{"formula": "Lu15ScO24", "space_group": "C2", "property": "band gap", "method": {"name": "HSE06, without phonons or spin–orbit coupling, but for the values that name the coupling", "program": "dft"}, "notes": ["The change that spin–orbit coupling makes to the gap is from HSE06 made self-consistent with it."], "structure": {"cell": {"a": 14.585, "b": 10.322, "c": 10.327, "beta": 134.9}, "sites": [["Lu", "2a", 0, -0.0006, 0], ["Lu", "2a", 0, 0.5, 0], ["Lu", "2b", 0, 0.0658, 0.5], ["Lu", "4c", 0.0004, 0.7814, 0.7491], ["Lu", "4c", 0.0014, 0.2846, 0.75], ["Lu", "4c", 0.2157, 0.5337, 0.4672], ["Lu", "4c", 0.2178, 0.0324, 0.9685], ["Lu", "4c", 0.2488, 0.2844, 0.7155], ["Lu", "4c", 0.249, 0.7815, 0.781], ["Sc", "2b", 0, 0.5666, 0.5], ["O", "4c", 0.0938, 0.4173, 0.4893], ["O", "4c", 0.0978, 0.1533, 0.9892], ["O", "4c", 0.0979, 0.6531, 0.2063], ["O", "4c", 0.0978, 0.9123, 0.706], ["O", "4c", 0.1269, 0.6364, 0.7748], ["O", "4c", 0.1298, 0.1429, 0.4767], ["O", "4c", 0.1302, 0.4245, 0.9788], ["O", "4c", 0.1303, 0.9246, 0.2834], ["O", "4c", 0.1376, 0.6837, 0.5202], ["O", "4c", 0.1416, 0.8794, 0.0211], ["O", "4c", 0.1427, 0.1847, 0.7629], ["O", "4c", 0.1426, 0.3797, 0.2645]], "relaxed_in": "r²SCAN", "starting_structure": "a guess, made by putting other elements into another crystal's structure, and relaxing or resizing it with learned potentials"}, "values": {"band_gap_eV": 5.42, "gap_type": "direct", "valence_top_at": "Γ", "conduction_bottom_at": "Γ", "least_direct_gap_eV": 5.42, "band_gap_with_spin_orbit_eV": 5.39, "least_direct_gap_with_spin_orbit_eV": 5.39}, "ground_state": {"method": "r²SCAN", "program": "dft", "energy_above_hull_meV_per_atom": 4, "band_gap_eV": 4.16, "magnetic_order": "none"}, "notes_on_the_results": {"on_the_method": {"known_error": "In our tests on crystals other than halides to which it gave 4 to 6 eV, HSE06 missed 14 measured band gaps by 0.4 eV on average, nearly always too narrow, and 28 edges of absorption by as much, either way."}}, "run_times": {"this_property": ["HSE06 single point with band energies (40 atoms, 16 k-points, bands at 3 k-points): 1.8 min on 32 vCPUs (AMD EPYC).", "r²SCAN+SOC single point with band energies (40 atoms, 16 k-points, with a search for the band edges over many further k-points): 2.1 min on 16 vCPUs (AMD EPYC).", "HSE06 single point (40 atoms, 2×2×2 k-mesh): 36 s on 16 vCPUs (AMD EPYC).", "HSE06+SOC single point (40 atoms, 2×2×2 k-mesh): 3.4 min on 32 vCPUs (AMD EPYC).", "Together these used 3.5 vCPU-hours."]}}